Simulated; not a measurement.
{"material": "Fm-3m PbTe(100) on I-4 ZnGa₂S₄(100)", "family": "junctions of semiconductors and insulators", "design": {"substrate": "ZnGa2S4", "film": "PbTe", "fit": 1}, "method": "One abrupt interface between two stoichiometric slabs in vacuum, at 0 K, with the film strained to the substrate. Indices are on the axes of each space group's standard setting. Each crystal was relaxed beforehand in r²SCAN+rVV10 in VASP. The learned potential PET-MAD ranked its faces and endings, and with D3 chose the arrangement, and but for magnetic metals and some other magnets set the film's thinning and inner displacements and each slab's far face, which DFT holds as they are. r²SCAN+rVV10 in our DFT code (PAW, 480 eV, dipole correction) relaxed up to 6 Å on each side of the interface, and the same atoms of each slab alone, for up to three pairs of endings. The values are those of the pair with the highest work of separation less the cost of its two cuts, which is the potential's less what the bare slabs gain in DFT. Band edges are those of the unstrained bulk crystals in HSE06, plus any spin–orbit shift, lined up by the atoms' potentials in each slab's middle, and followed to the interface along any field there. The spin–orbit shifts of PbTe are HSE06's own, on that build. They're how far the whole zone's edges move, against the mean potential, when the coupling is turned on. The spin–orbit shifts of ZnGa₂S₄ are from r²SCAN in VASP.", "check_against_measurements": {"summary": "The valence offsets were compared with published measurements on 103 pairs, whatever face was measured, and the conduction offsets on 40, many of them derived from measured gaps. They were 0.91 and 0.93 eV off (root mean square). Half of the valence offsets were within 0.38 eV, but 19 missed by over 1 eV, and the worst by 3.9 eV. Sorted afterwards, those with a face that is said to be made neutral by a partly filled plane, or with a warning of a field, did no better than predicting no change, and those with a gap of over 6 eV were about 1.2 eV off. The work and the dipole are unchecked. About a fifth of the library was added after this comparison: most of its magnets, ordered alloys and semimetals, every crystal of over 24 atoms, and those with Pr, Nd or a noble gas.", "properties": {"valence offset": {"bar": "missed, with a mean error in a change of 0.92 eV, against a bar of 0.35 and 1.76 for predicting no change", "least_change_taken_as_resolved": "0.95 eV"}, "conduction offset": {"bar": "missed, with a mean error in a change of 0.70 eV, against a bar of 0.35 and 1.42 for predicting no change", "least_change_taken_as_resolved": "0.95 eV"}}}, "known_limit": "Our DFT code often warns that a k-mesh, which is shifted off Γ, lacks the crystal's symmetry. For 107 bulk crystals with that warning, the HSE06 gaps were within 0.1 eV of VASP's. Its effect on the slabs is untested.", "warnings": ["Nothing tests how far the two crystals would react in time, or whether this interface could be grown. Other faces, endings or oxygen contents can give very different values."], "caution": "Some of these results are doubtful; see the notes after them.", "substrate": {"formula": "ZnGa2S4", "space_group": "I-4", "lattice_lengths_A": [5.279, 5.279, 10.337], "face": "(100)", "cells_in_the_ending": 1, "outer_planes_before_relaxing": "S₂, ZnGa₂ at 1.4 Å, S₄ at 2.7 Å (the cut goes through a plane of S₄, and leaves it partly filled, with S₂)", "on_the_relaxed_bare_face": "each element's outermost atom lies at a depth of 0.0 Å for S, 1.2 Å for Ga and 1.7 Å for Zn", "hse06_gap_eV": 3.57, "r2scan_rvv10_gap_without_spin_orbit_coupling_eV": 2.95, "spin_orbit_coupling_included": true, "bare_ionisation_energy_eV": 7.73, "bare_electron_affinity_eV": 4.15}, "film": {"formula": "PbTe", "space_group": "Fm-3m", "lattice_lengths_A": [6.508, 6.508, 6.508], "face": "(100)", "cells_in_the_ending": 1, "outer_planes_before_relaxing": "PbTe, PbTe at 3.3 Å", "on_the_relaxed_bare_face": "each element's outermost atom lies at a depth of 0.0 Å for Te and 0.1 Å for Pb", "note": "The lattice lengths are the unstrained crystal's, and the bare levels the strained film's.", "hse06_gap_eV": 0.2, "r2scan_rvv10_gap_without_spin_orbit_coupling_eV": 1.03, "spin_orbit_coupling_included": true, "bare_ionisation_energy_eV": 4.75, "bare_electron_affinity_eV": 4.55}, "fit": "5 cells of PbTe(100) on 2 of ZnGa₂S₄(100), with [031] along [001], in 109.1 Å² and 168 atoms; the film is strained by +2.6% and +0.5% in the plane and +0.0% along its normal", "values": {"valence_offset_eV": 1.97, "conduction_offset_eV": -1.4, "work_of_separation_J_per_m2": 0.31, "shortest_distance_across_A": 2.6, "interface_dipole_eV": -1.01, "alignment": "straddling (type I), with the lower conduction edge in PbTe and the higher valence edge in PbTe"}, "standard_errors": {}, "definitions": {"valence_offset_eV": "The film's valence edge less the substrate's.", "conduction_offset_eV": "The film's conduction edge less the substrate's.", "work_of_separation_J_per_m2": "The energy to part the interface into two relaxed slabs, with the film still strained.", "shortest_distance_across_A": "The shortest distance between an atom of the substrate and one of the film.", "interface_dipole_eV": "How far joining raises the film's levels against the substrate's, from where a common vacuum level puts them."}, "search": ["the learned potential PET-MAD, with D3's dispersion, relaxed 32 placings, and has a work of separation of 0.37 J/m² for this one", "ZnGa₂S₄ ends, before relaxing and in one cell of its face, in S₂, ZnGa₂ at 1.4 Å, S₄ at 2.7 Å (the cut goes through a plane of S₄, and leaves it partly filled, with S₂)", "PbTe ends, before relaxing and in one cell of its face, in PbTe, PbTe at 3.3 Å"], "other_endings": [], "bonding": "shortest distance across 2.60 Å (Te–Ga, the film's atom first); contacts within 1.17 times their covalent radii and 0.7 Å of both atoms' shortest: Te–Ga 0.9 per nm² at 2.60 Å, Pb–S 0.9 per nm² at 2.88 Å", "structure": {"cell_A": [[0.0, 10.337, 0.0], [-10.558, 0.0, 0.0], [0.0, 0.0, 56.0]], "symbols": "S S Zn Ga Ga S S S S Zn Ga Ga S S S S Zn Ga Ga S S S S Zn Ga Ga S S S S Zn Ga Ga S S S S Zn Ga Ga S S S S Zn Ga Ga S S S S Zn Ga Ga S S S S Zn Ga Ga S S S S Zn Ga Ga S S S S Zn Ga Ga S S S S Zn Ga Ga S S S S Zn Ga Ga S S S S Zn Ga Ga S S Pb Te Pb Te Pb Te Pb Te Pb Te Pb Te Pb Te Pb Te Pb Te Pb Te Pb Te Pb Te Pb Te Pb Te Pb Te Pb Te Pb Te Pb Te Pb Te Pb Te Pb Te Pb Te Pb Te Pb Te Pb Te Pb Te Pb Te Pb Te Pb Te Pb Te Pb Te Pb Te Pb Te Pb Te Pb Te", "substrate_atoms": 98, "positions_from_the_learned_potential_A": [[-3.91, 1.21, 7.54], [-1.36, 3.96, 7.66], [-10.25, 0.4, 9.27], [-0.33, 4.75, 9.38], [-2.67, 2.52, 8.78], [-1.33, 6.54, 10.3], [-3.9, 8.98, 10.34], [-3.91, 3.78, 10.39], [-1.38, 1.4, 10.4], [-2.66, 5.21, 11.72], [-2.61, 10.33, 11.69], [-10.54, 7.77, 11.7], [-3.97, 1.34, 12.96], [-1.27, 3.83, 13.0], [-1.37, 8.98, 13.03], [-3.95, 6.54, 13.1], [0.0, 0.0, 14.34], [0.0, 5.17, 14.34], [-2.64, 2.58, 14.34], [-1.34, 6.52, 15.6], [-3.9, 8.98, 15.64], [-4.02, 3.81, 15.68], [-1.3, 1.36, 15.72], [-2.64, 5.17, 16.98], [-2.64, 0.0, 16.98], [0.0, 7.75, 16.98], [-3.98, 1.36, 18.24], [-1.26, 3.81, 18.28], [-1.38, 8.98, 18.32], [-3.94, 6.52, 18.36], [0.0, 0.0, 19.62], [0.0, 5.17, 19.62], [-2.64, 2.58, 19.62], [-1.35, 6.5, 20.9], [-3.93, 8.94, 20.91], [-4.04, 3.82, 20.96], [-1.3, 1.33, 21.0], [-2.77, 5.24, 22.29], [-2.63, 10.28, 22.2], [-0.01, 7.73, 22.23], [-3.9, 1.37, 23.44], [-1.38, 3.73, 23.42], [-1.37, 8.94, 23.59], [-3.99, 6.58, 23.76], [-5.52, 0.32, 24.57], [-5.31, 5.26, 25.16], [-2.59, 2.49, 24.98], [-3.65, 4.05, 26.16], [-1.48, 1.02, 26.23], [-9.18, 1.21, 7.54], [-6.63, 3.96, 7.66], [-4.97, 0.4, 9.27], [-5.61, 4.75, 9.38], [-7.95, 2.52, 8.78], [-6.61, 6.54, 10.3], [-9.17, 8.98, 10.34], [-9.19, 3.78, 10.39], [-6.66, 1.4, 10.4], [-7.94, 5.21, 11.72], [-7.89, 10.33, 11.69], [-5.26, 7.77, 11.7], [-9.25, 1.34, 12.96], [-6.55, 3.83, 13.0], [-6.65, 8.98, 13.03], [-9.23, 6.54, 13.1], [-5.28, 0.0, 14.34], [-5.28, 5.17, 14.34], [-7.92, 2.58, 14.34], [-6.62, 6.52, 15.6], [-9.18, 8.98, 15.64], [-9.3, 3.81, 15.68], [-6.58, 1.36, 15.72], [-7.92, 5.17, 16.98], [-7.92, 0.0, 16.98], [-5.28, 7.75, 16.98], [-9.26, 1.36, 18.24], [-6.54, 3.81, 18.28], [-6.66, 8.98, 18.32], [-9.22, 6.52, 18.36], [-5.28, 0.0, 19.62], [-5.28, 5.17, 19.62], [-7.92, 2.58, 19.62], [-6.6, 6.53, 20.91], [-9.18, 8.96, 20.92], [-9.27, 3.84, 20.98], [-6.57, 1.35, 21.02], [-7.85, 5.17, 22.28], [-7.91, 10.3, 22.22], [-5.27, 7.74, 22.3], [-9.1, 1.38, 23.56], [-6.55, 3.93, 23.75], [-6.69, 8.95, 23.64], [-9.23, 6.55, 23.7], [-0.21, 0.31, 24.57], [-10.31, 4.76, 24.45], [-7.83, 2.59, 25.1], [-9.45, 3.78, 26.2], [-6.44, 1.32, 26.32], [-7.05, 9.64, 48.31], [-10.21, 8.61, 48.46], [-10.23, 8.6, 45.35], [-7.05, 9.64, 45.25], [-7.05, 9.64, 41.95], [-10.21, 8.61, 41.95], [-10.21, 8.61, 38.69], [-7.05, 9.64, 38.69], [-7.05, 9.64, 35.44], [-10.21, 8.61, 35.44], [-10.16, 8.62, 31.98], [-7.07, 9.64, 32.11], [-6.94, 9.97, 28.74], [-10.3, 8.59, 28.83], [-0.71, 1.37, 48.31], [-3.88, 0.34, 48.46], [-3.89, 0.33, 45.35], [-0.71, 1.37, 45.25], [-0.71, 1.37, 41.95], [-3.88, 0.34, 41.95], [-3.88, 0.34, 38.69], [-0.71, 1.37, 38.69], [-0.71, 1.37, 35.44], [-3.88, 0.34, 35.44], [-3.89, 0.39, 32.06], [-0.74, 1.36, 32.24], [-0.64, 1.48, 28.98], [-3.93, 0.4, 28.99], [-9.16, 5.51, 48.31], [-1.77, 4.47, 48.46], [-1.78, 4.47, 45.35], [-9.16, 5.5, 45.25], [-9.16, 5.51, 41.95], [-1.77, 4.47, 41.95], [-1.77, 4.47, 38.69], [-9.16, 5.51, 38.69], [-9.16, 5.51, 35.44], [-1.77, 4.47, 35.44], [-1.74, 4.46, 32.1], [-9.12, 5.51, 32.13], [-8.99, 5.53, 28.66], [-1.69, 4.52, 29.06], [-2.83, 7.58, 48.31], [-5.99, 6.54, 48.46], [-6.0, 6.54, 45.35], [-2.82, 7.57, 45.25], [-2.82, 7.57, 41.95], [-5.99, 6.54, 41.95], [-5.99, 6.54, 38.69], [-2.82, 7.57, 38.69], [-2.82, 7.57, 35.44], [-5.99, 6.54, 35.44], [-6.02, 6.53, 32.33], [-2.84, 7.59, 32.09], [-2.67, 7.66, 29.0], [-6.15, 6.44, 27.36], [-4.94, 3.44, 48.31], [-8.1, 2.4, 48.46], [-8.11, 2.4, 45.35], [-4.93, 3.44, 45.25], [-4.94, 3.44, 41.95], [-8.1, 2.41, 41.95], [-8.1, 2.41, 38.69], [-4.94, 3.44, 38.69], [-4.94, 3.44, 35.44], [-8.1, 2.41, 35.44], [-8.08, 2.43, 32.19], [-4.94, 3.47, 32.22], [-4.75, 3.56, 28.69], [-8.16, 2.42, 29.18]], "relaxed_positions_A": [[-3.91, 1.21, 7.54], [-1.36, 3.96, 7.66], [-10.25, 0.4, 9.27], [-0.33, 4.75, 9.38], [-2.67, 2.52, 8.78], [-1.33, 6.54, 10.3], [-3.9, 8.98, 10.34], [-3.91, 3.78, 10.39], [-1.38, 1.4, 10.4], [-2.66, 5.21, 11.72], [-2.61, 10.33, 11.69], [-10.54, 7.77, 11.7], [-3.97, 1.34, 12.96], [-1.27, 3.83, 13.0], [-1.37, 8.98, 13.03], [-3.95, 6.54, 13.1], [0.0, 0.0, 14.34], [0.0, 5.17, 14.34], [-2.64, 2.58, 14.34], [-1.34, 6.52, 15.6], [-3.9, 8.98, 15.64], [-4.02, 3.81, 15.68], [-1.3, 1.36, 15.72], [-2.64, 5.17, 16.98], [-2.64, 0.0, 16.98], [0.0, 7.75, 16.98], [-3.98, 1.36, 18.24], [-1.26, 3.81, 18.28], [-1.38, 8.98, 18.32], [-3.94, 6.52, 18.36], [0.0, 0.0, 19.62], [0.0, 5.17, 19.62], [-2.64, 2.58, 19.62], [-1.36, 6.5, 20.88], [-3.92, 8.94, 20.9], [-4.04, 3.82, 20.95], [-1.3, 1.33, 20.98], [-2.75, 5.24, 22.3], [-2.64, 10.27, 22.21], [-0.0, 7.72, 22.22], [-3.92, 1.37, 23.4], [-1.36, 3.74, 23.4], [-1.35, 8.95, 23.57], [-3.98, 6.58, 23.74], [-5.52, 0.35, 24.59], [-5.29, 5.26, 25.22], [-2.6, 2.48, 24.96], [-3.65, 4.02, 26.16], [-1.51, 1.0, 26.2], [-9.18, 1.21, 7.54], [-6.63, 3.96, 7.66], [-4.97, 0.4, 9.27], [-5.61, 4.75, 9.38], [-7.95, 2.52, 8.78], [-6.61, 6.54, 10.3], [-9.17, 8.98, 10.34], [-9.19, 3.78, 10.39], [-6.66, 1.4, 10.4], [-7.94, 5.21, 11.72], [-7.89, 10.33, 11.69], [-5.26, 7.77, 11.7], [-9.25, 1.34, 12.96], [-6.55, 3.83, 13.0], [-6.65, 8.98, 13.03], [-9.23, 6.54, 13.1], [-5.28, 0.0, 14.34], [-5.28, 5.17, 14.34], [-7.92, 2.58, 14.34], [-6.62, 6.52, 15.6], [-9.18, 8.98, 15.64], [-9.3, 3.81, 15.68], [-6.58, 1.36, 15.72], [-7.92, 5.17, 16.98], [-7.92, 0.0, 16.98], [-5.28, 7.75, 16.98], [-9.26, 1.36, 18.24], [-6.54, 3.81, 18.28], [-6.66, 8.98, 18.32], [-9.22, 6.52, 18.36], [-5.28, 0.0, 19.62], [-5.28, 5.17, 19.62], [-7.92, 2.58, 19.62], [-6.6, 6.53, 20.89], [-9.17, 8.96, 20.9], [-9.26, 3.84, 20.97], [-6.58, 1.35, 21.0], [-7.83, 5.17, 22.3], [-7.91, 10.3, 22.23], [-5.26, 7.74, 22.3], [-9.09, 1.4, 23.54], [-6.52, 3.94, 23.74], [-6.68, 8.96, 23.62], [-9.24, 6.53, 23.68], [-0.19, 0.34, 24.57], [-10.3, 4.73, 24.48], [-7.81, 2.62, 25.11], [-9.42, 3.78, 26.22], [-6.45, 1.34, 26.32], [-7.04, 9.69, 48.29], [-10.2, 8.66, 48.44], [-10.22, 8.65, 45.33], [-7.04, 9.69, 45.23], [-7.04, 9.69, 41.93], [-10.21, 8.66, 41.93], [-10.21, 8.66, 38.67], [-7.04, 9.69, 38.67], [-7.04, 9.69, 35.42], [-10.21, 8.66, 35.42], [-10.17, 8.68, 32.04], [-7.05, 9.66, 32.1], [-6.99, 9.97, 28.91], [-10.28, 8.63, 28.83], [-0.71, 1.42, 48.29], [-3.87, 0.39, 48.44], [-3.88, 0.38, 45.33], [-0.7, 1.42, 45.23], [-0.7, 1.42, 41.93], [-3.87, 0.39, 41.93], [-3.87, 0.39, 38.67], [-0.7, 1.42, 38.67], [-0.7, 1.42, 35.42], [-3.87, 0.39, 35.42], [-3.86, 0.43, 32.08], [-0.72, 1.4, 32.21], [-0.68, 1.53, 29.01], [-3.91, 0.37, 28.97], [-9.15, 5.56, 48.29], [-1.76, 4.52, 48.44], [-1.77, 4.52, 45.33], [-9.15, 5.55, 45.23], [-9.15, 5.56, 41.93], [-1.76, 4.52, 41.93], [-1.76, 4.52, 38.67], [-9.15, 5.56, 38.67], [-9.15, 5.56, 35.42], [-1.76, 4.52, 35.42], [-1.76, 4.5, 32.11], [-9.1, 5.56, 32.12], [-9.28, 5.59, 28.95], [-1.67, 4.54, 29.02], [-2.82, 7.63, 48.29], [-5.98, 6.59, 48.44], [-5.99, 6.59, 45.33], [-2.81, 7.62, 45.23], [-2.82, 7.62, 41.93], [-5.98, 6.59, 41.93], [-5.98, 6.59, 38.67], [-2.82, 7.62, 38.67], [-2.82, 7.62, 35.42], [-5.98, 6.59, 35.42], [-5.97, 6.56, 32.33], [-2.84, 7.61, 32.08], [-2.68, 7.73, 28.98], [-6.12, 6.35, 27.43], [-4.93, 3.49, 48.29], [-8.09, 2.45, 48.44], [-8.11, 2.45, 45.33], [-4.93, 3.49, 45.23], [-4.93, 3.49, 41.93], [-8.09, 2.46, 41.93], [-8.09, 2.46, 38.67], [-4.93, 3.49, 38.67], [-4.93, 3.49, 35.42], [-8.09, 2.46, 35.42], [-8.06, 2.46, 32.19], [-4.92, 3.52, 32.11], [-4.95, 3.49, 28.68], [-8.15, 2.43, 29.15]], "largest_force_eV_per_A": 0.041}, "notes_on_the_results": {"warnings": ["ZnGa₂S₄'s bare levels, and so the dipole, are those of its partly filled plane, and may be far from a real surface's. So may the line-up, where the crystals hardly bond.", "Spin–orbit coupling may close or invert PbTe's gap, so its edges may be out by a few tenths of an eV.", "The joined cell has rearranged, moving an atom of Te in PbTe by 1.5 Å, and another search could end elsewhere.", "The comparison with measurements had no search of the whole zone, and took every spin–orbit shift from r²SCAN, so it doesn't test how the edges of PbTe are found here."]}, "run_times": ["structure search with the learned potential PET-MAD and D3 (168 atoms): 287 s on 16 vCPUs (AMD EPYC).", "r²SCAN+rVV10 potentials and edges of a bulk crystal in our DFT code, 2 runs (2 to 7 atoms): 5 to 8 s each on 16 vCPUs (AMD EPYC, Intel Xeon).", "HSE06 band edges of a bulk crystal in our DFT code, 2 runs (2 to 7 atoms): 7 to 12 s each on 16 vCPUs (AMD EPYC).", "r²SCAN+rVV10 relaxation of a slab in our DFT code, 3 runs (70 to 168 atoms): 45 to 507 s each on 16 vCPUs (AMD EPYC).", "r²SCAN+rVV10 single point of a slab in our DFT code, 3 runs (70 to 168 atoms): 40 to 179 s each on 16 vCPUs (AMD EPYC).", "HSE06 band edges of ZnGa₂S₄, at listed points and over the zone, in our DFT code (7 atoms): 17 s on 16 vCPUs (AMD EPYC).", "HSE06 band edges of PbTe, at listed points and over the zone, in our DFT code (2 atoms): 8 s on 16 vCPUs (AMD EPYC).", "HSE06 band edges of PbTe over the zone, without and with spin–orbit coupling, each started from r²SCAN, in our DFT code (2 atoms): 23 s on 16 vCPUs (Intel Xeon)."]}